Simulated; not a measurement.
{"material": "I4/mmm WSi₂(101) on Imma SiB₃(010)", "family": "metals on semiconductors and insulators", "design": {"substrate": "SiB3", "film": "WSi2", "fit": 1}, "method": "One abrupt interface between two stoichiometric slabs in vacuum, at 0 K, with the film strained to the substrate. Indices are on the axes of each space group's standard setting. Each crystal was relaxed beforehand in r²SCAN+rVV10 in VASP. The learned potential PET-MAD ranked its faces and endings, and with D3 chose the arrangement, and but for magnetic metals and some other magnets set the film's thinning and inner displacements and each slab's far face, which DFT holds as they are. r²SCAN+rVV10 in our DFT code (PAW, 480 eV, dipole correction) relaxed up to 6 Å on each side of the interface, and the same atoms of each slab alone, for up to three pairs of endings. The values are those of the pair with the highest work of separation less the cost of its two cuts, which is the potential's less what the bare slabs gain in DFT. Band edges are those of the unstrained bulk crystals in HSE06, plus any spin–orbit shift from r²SCAN in VASP, lined up by the atoms' potentials in each slab's middle, and followed to the interface along any field there.", "check_against_measurements": {"summary": "The barriers were compared with published measurements on 249 pairs, whatever face was measured and with a pair's two barriers related by its measured gap, and were 0.45 eV off for electrons and 0.53 for holes (root mean square), with the largest misses on wide gaps. Their differences between two substrates under one metal beat predicting none, though for electrons only narrowly without the gaps of over 5 eV, but those between two metals on one substrate didn't: they were 0.44 eV off against 0.38, though 70% of those measured at 0.2 eV or more had the right sign. The works were compared with those of 62 pairs, mostly from liquid drops on ceramics or glass and then raised by 28% (the median by which the solid metals' calculated surface energies exceed their liquids' measured surface tensions), and were 0.76 J/m² too high on average, most of all on nitrides, SiC and diamond, and their differences were worse than predicting none (1.04 against 0.54 J/m²). The dipole is unchecked. Where two metals' barriers were calculated to differ by 0.65 eV or more, the measured difference was typically a third of that, so a ranking of metals is the calculation's, and may not hold in real contacts. The 25 electron barriers that were calculated at 0.6 eV or less, with 1.5 eV or more for holes, were 0.5 eV too low on average. About a fifth of the library was added after this comparison: most of its magnets, ordered alloys and semimetals, every crystal of over 24 atoms, and those with Pr, Nd or a noble gas. Eleven electron barriers with those metals, seven of them Cr's, were then 0.77 eV off, or 0.43 without Cr on BN, which was 2.2 eV too low. Three more were stopped unfinished.", "properties": {"electron barrier": {"bar": "missed, with an error in a change of substrate of 0.63 eV, against a bar of 0.40 and 1.31 for predicting no change", "least_change_taken_as_resolved": "0.65 eV"}, "hole barrier": {"bar": "missed, with an error in a change of substrate of 0.80 eV, against a bar of 0.40 and 1.71 for predicting no change", "least_change_taken_as_resolved": "0.8 eV"}}, "failed": {"a barrier's change between two metals on one substrate": "an error of 0.44 eV, against a bar of 0.40 and 0.38 for predicting no change", "work of separation": "an error in a change of 1.04 J/m², against a bar of 0.45 and 0.54 for predicting no change"}}, "known_limit": "Against measurements of liquid metals on crystals with a gap, this method's works of separation did worse than predicting no change. They are those of ideal, clean faces, and can be many times the measured ones, above all on diamond, SiC and nitrides. Our DFT code often warns that a k-mesh, which is shifted off Γ, lacks the crystal's symmetry. For 107 bulk crystals with that warning, the HSE06 gaps were within 0.1 eV of VASP's. Its effect on the slabs is untested.", "warnings": ["Only those faces of SiB₃ that have small cells were tried, so it may have one of lower energy.", "Nothing tests how far the two crystals would react in time, or whether this interface could be grown. Other faces, endings or oxygen contents can give very different values."], "caution": "Some of these results are doubtful; see the notes after them.", "substrate": {"formula": "SiB3", "space_group": "Imma", "lattice_lengths_A": [8.352, 12.542, 6.2], "face": "(010)", "cells_in_the_ending": 1, "outer_planes_before_relaxing": "Si₂, Si₂ at 1.2 Å, B₄ at 1.7 Å, B₄ at 2.2 Å (the cut goes through a plane of Si₄, and leaves it partly filled, with Si₂)", "on_the_relaxed_bare_face": "each element's outermost atom lies at a depth of 0.0 Å for Si and 1.9 Å for B", "hse06_gap_eV": 2.19, "r2scan_rvv10_gap_without_spin_orbit_coupling_eV": 1.53, "spin_orbit_coupling_included": false, "bare_ionisation_energy_eV": 6.87, "bare_electron_affinity_eV": 4.68}, "film": {"formula": "WSi2", "space_group": "I4/mmm", "lattice_lengths_A": [3.204, 3.204, 7.795], "face": "(101)", "cells_in_the_ending": 1, "outer_planes_before_relaxing": "Si, W at 1.0 Å, Si at 2.0 Å, Si at 3.0 Å", "on_the_relaxed_bare_face": "each element's outermost atom lies at a depth of 0.0 Å for Si and 1.0 Å for W", "note": "The lattice lengths are the unstrained crystal's, and the bare levels the strained film's.", "bare_work_function_eV": 5.16}, "fit": "4 cells of WSi₂(101) on 1 of SiB₃(010), with [010] along [001], in 51.8 Å² and 176 atoms; the film is strained by −0.9% and −3.2% in the plane and +1.3% along its normal", "values": {"electron_barrier_eV": 1.26, "hole_barrier_eV": 0.93, "work_of_separation_J_per_m2": 2.84, "shortest_distance_across_A": 2.08, "interface_dipole_eV": -0.77}, "standard_errors": {"electron_barrier_eV": 0.08, "hole_barrier_eV": 0.08, "interface_dipole_eV": 0.08}, "definitions": {"electron_barrier_eV": "The substrate's conduction edge less the Fermi level.", "hole_barrier_eV": "The Fermi level less the substrate's valence edge.", "work_of_separation_J_per_m2": "The energy to part the interface into two relaxed slabs, with the film still strained.", "shortest_distance_across_A": "The shortest distance between an atom of the substrate and one of the film.", "interface_dipole_eV": "How far joining raises the film's levels against the substrate's, from where a common vacuum level puts them.", "standard_errors": "Rough allowances for tied endings, a field in a slab, charge in r²SCAN's bands or a semimetal's gap on the k-mesh. They aren't statistical, and leave out the method's own error."}, "search": ["the learned potential PET-MAD, with D3's dispersion, relaxed 32 placings, and has a work of separation of 3.22 J/m² for this one", "SiB₃ ends, before relaxing and in one cell of its face, in Si₂, Si₂ at 1.2 Å, B₄ at 1.7 Å, B₄ at 2.2 Å (the cut goes through a plane of Si₄, and leaves it partly filled, with Si₂)", "WSi₂ ends, before relaxing and in one cell of its face, in Si, W at 1.0 Å, Si at 2.0 Å, Si at 3.0 Å"], "other_endings": [], "bonding": "shortest distance across 2.08 Å (Si–B, the film's atom first); contacts within 1.17 times their covalent radii and 0.7 Å of both atoms' shortest: Si–B 3.9 per nm² at 2.08–2.11 Å, Si–Si 11.6 per nm² at 2.36–2.47 Å, W–Si 3.9 per nm² at 2.51–2.52 Å", "structure": {"cell_A": [[6.2, 0.0, 0.0], [0.0, 8.352, 0.0], [0.0, 0.0, 50.4]], "symbols": "Si Si Si Si B B B B B B B B B B B B B B B B B B B B B B B B Si Si Si Si Si Si Si Si B B B B B B B B B B B B B B B B B B B B B B B B Si Si Si Si Si Si Si Si B B B B B B B B B B B B B B B B B B B B B B B B Si Si Si Si Si Si Si Si B B B B B B B B B B B B B B B B B B B B B B B B Si Si Si Si Si W Si Si W Si Si W Si Si W Si Si W Si Si W Si Si W Si Si W Si Si W Si Si W Si Si W Si Si W Si Si W Si Si W Si Si W Si Si W Si", "substrate_atoms": 128, "positions_from_the_learned_potential_A": [[3.73, 2.21, 6.98], [6.02, 2.19, 6.58], [3.08, 4.14, 7.93], [6.2, 0.41, 7.97], [6.16, 3.22, 8.46], [3.13, 7.54, 8.6], [6.15, 4.95, 8.63], [3.14, 0.93, 8.47], [1.4, 4.17, 8.94], [1.7, 0.03, 8.94], [4.74, 4.17, 9.04], [4.54, 8.35, 9.04], [0.97, 2.71, 9.88], [2.12, 6.89, 9.84], [0.94, 5.65, 9.85], [2.14, 1.47, 9.89], [5.24, 5.65, 9.92], [4.07, 1.46, 9.95], [5.23, 2.71, 9.96], [4.06, 6.88, 9.91], [1.43, 4.19, 10.76], [1.66, 8.35, 10.75], [4.81, 4.18, 10.85], [4.48, 8.33, 10.84], [0.03, 5.11, 11.31], [3.07, 0.9, 11.31], [0.03, 3.27, 11.31], [3.06, 7.42, 11.3], [3.11, 4.18, 11.84], [6.18, 8.35, 11.84], [0.39, 6.11, 13.02], [2.71, 6.42, 13.02], [0.39, 2.24, 13.02], [2.71, 1.94, 13.02], [6.18, 0.0, 14.22], [3.12, 4.18, 14.22], [3.08, 7.43, 14.75], [0.02, 3.25, 14.75], [3.08, 0.93, 14.75], [0.02, 5.1, 14.75], [4.49, 0.0, 15.23], [4.81, 4.18, 15.23], [1.68, 0.0, 15.29], [1.42, 4.18, 15.29], [4.06, 6.89, 16.14], [5.24, 2.71, 16.14], [4.06, 1.46, 16.14], [5.24, 5.64, 16.14], [2.14, 1.46, 16.18], [0.96, 5.64, 16.18], [2.14, 6.89, 16.18], [0.96, 2.71, 16.18], [4.52, 0.0, 17.03], [4.78, 4.18, 17.03], [1.71, 0.0, 17.09], [1.39, 4.18, 17.09], [3.12, 0.93, 17.57], [6.18, 5.1, 17.57], [3.12, 7.43, 17.57], [6.18, 3.25, 17.57], [0.02, 0.0, 18.1], [3.08, 4.18, 18.1], [3.49, 1.94, 19.29], [5.81, 2.24, 19.29], [3.49, 6.42, 19.29], [5.81, 6.11, 19.29], [3.08, 4.18, 20.49], [0.02, 0.0, 20.49], [6.18, 3.25, 21.02], [3.12, 7.43, 21.02], [6.18, 5.1, 21.02], [3.12, 0.93, 21.02], [1.39, 4.18, 21.5], [1.71, 0.0, 21.5], [4.78, 4.18, 21.56], [4.52, 0.0, 21.56], [0.96, 2.71, 22.41], [2.14, 6.89, 22.41], [0.96, 5.64, 22.41], [2.14, 1.46, 22.41], [5.24, 5.64, 22.45], [4.06, 1.46, 22.45], [5.24, 2.71, 22.45], [4.06, 6.89, 22.45], [1.42, 4.18, 23.3], [1.68, 0.0, 23.3], [4.81, 4.18, 23.36], [4.49, 0.0, 23.36], [0.02, 5.1, 23.84], [3.08, 0.93, 23.84], [0.02, 3.25, 23.84], [3.08, 7.43, 23.84], [3.12, 4.18, 24.37], [6.18, 0.0, 24.37], [0.39, 6.11, 25.57], [2.71, 6.42, 25.57], [0.39, 2.24, 25.57], [2.71, 1.94, 25.57], [6.18, 0.01, 26.76], [3.12, 4.16, 26.78], [3.08, 7.45, 27.25], [0.02, 3.24, 27.3], [3.09, 0.94, 27.27], [0.02, 5.08, 27.28], [4.48, 0.01, 27.74], [4.82, 4.16, 27.78], [1.69, 0.02, 27.8], [1.42, 4.16, 27.84], [4.07, 6.9, 28.64], [5.25, 2.71, 28.71], [4.06, 1.47, 28.68], [5.24, 5.63, 28.67], [2.15, 1.48, 28.71], [0.97, 5.63, 28.7], [2.13, 6.9, 28.67], [0.96, 2.71, 28.74], [4.52, 0.01, 29.52], [4.78, 4.17, 29.59], [1.7, 0.02, 29.56], [1.42, 4.17, 29.63], [3.12, 0.91, 30.12], [6.19, 5.07, 30.07], [3.11, 7.48, 30.03], [6.19, 3.26, 30.17], [0.0, 0.05, 30.6], [3.11, 4.07, 30.73], [3.12, 6.29, 31.61], [6.18, 6.23, 31.67], [3.1, 4.58, 43.82], [3.1, 2.19, 42.82], [1.55, 3.98, 41.92], [3.1, 5.76, 40.91], [3.1, 3.37, 39.88], [1.55, 5.16, 38.9], [1.55, 2.78, 37.88], [3.1, 4.56, 36.92], [3.1, 2.2, 35.85], [1.55, 3.93, 34.77], [4.65, 1.52, 33.94], [3.12, 1.98, 31.89], [1.55, 0.41, 43.82], [1.55, 6.36, 42.82], [6.2, 8.15, 41.92], [1.55, 1.58, 40.91], [1.55, 7.54, 39.88], [6.2, 0.98, 38.9], [6.2, 6.95, 37.91], [1.55, 0.4, 36.92], [1.55, 6.34, 35.95], [0.0, 8.13, 34.93], [3.09, 5.81, 34.06], [1.53, 7.52, 32.98], [6.2, 4.58, 43.82], [6.2, 2.19, 42.82], [4.65, 3.98, 41.92], [6.2, 5.76, 40.91], [6.19, 3.37, 39.88], [4.65, 5.16, 38.9], [4.65, 2.77, 37.88], [6.2, 4.56, 36.92], [6.2, 2.2, 35.86], [4.64, 3.93, 34.77], [1.55, 1.52, 33.93], [6.17, 2.04, 31.89], [4.65, 0.41, 43.82], [4.65, 6.36, 42.82], [3.1, 8.15, 41.92], [4.65, 1.58, 40.91], [4.64, 7.54, 39.88], [3.1, 0.98, 38.9], [3.1, 6.95, 37.91], [4.64, 0.4, 36.92], [4.64, 6.34, 35.95], [3.09, 8.13, 34.94], [6.2, 5.81, 34.09], [4.67, 7.53, 33.01]], "relaxed_positions_A": [[3.73, 2.21, 6.98], [6.02, 2.19, 6.58], [3.08, 4.14, 7.93], [6.2, 0.41, 7.97], [6.16, 3.22, 8.46], [3.13, 7.54, 8.6], [6.15, 4.95, 8.63], [3.14, 0.93, 8.47], [1.4, 4.17, 8.94], [1.7, 0.03, 8.94], [4.74, 4.17, 9.04], [4.54, 8.35, 9.04], [0.97, 2.71, 9.88], [2.12, 6.89, 9.84], [0.94, 5.65, 9.85], [2.14, 1.47, 9.89], [5.24, 5.65, 9.92], [4.07, 1.46, 9.95], [5.23, 2.71, 9.96], [4.06, 6.88, 9.91], [1.43, 4.19, 10.76], [1.66, 8.35, 10.75], [4.81, 4.18, 10.85], [4.48, 8.33, 10.84], [0.03, 5.11, 11.31], [3.07, 0.9, 11.31], [0.03, 3.27, 11.31], [3.06, 7.42, 11.3], [3.11, 4.18, 11.84], [6.18, 8.35, 11.84], [0.39, 6.11, 13.02], [2.71, 6.42, 13.02], [0.39, 2.24, 13.02], [2.71, 1.94, 13.02], [6.18, 0.0, 14.22], [3.12, 4.18, 14.22], [3.08, 7.43, 14.75], [0.02, 3.25, 14.75], [3.08, 0.93, 14.75], [0.02, 5.1, 14.75], [4.49, 0.0, 15.23], [4.81, 4.18, 15.23], [1.68, 0.0, 15.29], [1.42, 4.18, 15.29], [4.06, 6.89, 16.14], [5.24, 2.71, 16.14], [4.06, 1.46, 16.14], [5.24, 5.64, 16.14], [2.14, 1.46, 16.18], [0.96, 5.64, 16.18], [2.14, 6.89, 16.18], [0.96, 2.71, 16.18], [4.52, 0.0, 17.03], [4.78, 4.18, 17.03], [1.71, 0.0, 17.09], [1.39, 4.18, 17.09], [3.12, 0.93, 17.57], [6.18, 5.1, 17.57], [3.12, 7.43, 17.57], [6.18, 3.25, 17.57], [0.02, 0.0, 18.1], [3.08, 4.18, 18.1], [3.49, 1.94, 19.29], [5.81, 2.24, 19.29], [3.49, 6.42, 19.29], [5.81, 6.11, 19.29], [3.08, 4.18, 20.49], [0.02, 0.0, 20.49], [6.18, 3.25, 21.02], [3.12, 7.43, 21.02], [6.18, 5.1, 21.02], [3.12, 0.93, 21.02], [1.39, 4.18, 21.5], [1.71, 0.0, 21.5], [4.78, 4.18, 21.56], [4.52, 0.0, 21.56], [0.96, 2.71, 22.41], [2.14, 6.89, 22.41], [0.96, 5.64, 22.41], [2.14, 1.46, 22.41], [5.24, 5.64, 22.45], [4.06, 1.46, 22.45], [5.24, 2.71, 22.45], [4.06, 6.89, 22.45], [1.42, 4.18, 23.3], [1.68, 0.0, 23.3], [4.81, 4.18, 23.36], [4.49, 0.0, 23.36], [0.02, 5.1, 23.84], [3.08, 0.93, 23.84], [0.02, 3.25, 23.84], [3.08, 7.43, 23.84], [3.12, 4.18, 24.37], [6.18, 0.0, 24.37], [0.39, 6.11, 25.57], [2.71, 6.42, 25.57], [0.39, 2.24, 25.57], [2.71, 1.94, 25.57], [6.19, 0.01, 26.76], [3.13, 4.16, 26.77], [3.1, 7.43, 27.27], [0.02, 3.24, 27.31], [3.1, 0.94, 27.28], [0.02, 5.09, 27.29], [4.49, 0.01, 27.76], [4.82, 4.16, 27.79], [1.7, 0.01, 27.8], [1.42, 4.17, 27.83], [4.07, 6.89, 28.67], [5.25, 2.7, 28.72], [4.06, 1.47, 28.69], [5.24, 5.63, 28.69], [2.15, 1.47, 28.72], [0.97, 5.63, 28.71], [2.14, 6.89, 28.69], [0.97, 2.71, 28.74], [4.52, 0.01, 29.55], [4.78, 4.16, 29.6], [1.7, 0.01, 29.58], [1.43, 4.17, 29.64], [3.11, 0.9, 30.14], [6.2, 5.06, 30.1], [3.11, 7.47, 30.06], [6.2, 3.26, 30.18], [0.0, 0.08, 30.62], [3.11, 4.04, 30.72], [3.12, 6.24, 31.62], [6.18, 6.29, 31.67], [3.1, 4.53, 43.93], [3.1, 2.13, 42.93], [1.55, 3.92, 42.03], [3.1, 5.7, 41.02], [3.1, 3.31, 39.99], [1.55, 5.1, 39.01], [1.55, 2.72, 37.99], [3.1, 4.5, 37.02], [3.1, 2.15, 35.92], [1.56, 3.91, 34.98], [4.66, 1.53, 33.97], [3.11, 2.0, 31.91], [1.55, 0.35, 43.93], [1.55, 6.31, 42.93], [6.2, 8.1, 42.03], [1.55, 1.52, 41.02], [1.55, 7.49, 39.99], [6.2, 0.92, 39.01], [6.2, 6.9, 38.01], [1.55, 0.35, 37.01], [1.56, 6.31, 36.03], [0.0, 8.12, 34.97], [3.1, 5.77, 34.1], [1.54, 7.46, 33.07], [6.2, 4.53, 43.93], [6.2, 2.13, 42.93], [4.65, 3.92, 42.03], [6.2, 5.7, 41.02], [6.2, 3.31, 39.99], [4.65, 5.1, 39.01], [4.65, 2.72, 37.99], [6.2, 4.51, 37.01], [6.2, 2.15, 35.93], [4.64, 3.91, 34.98], [1.55, 1.53, 33.96], [6.2, 2.06, 31.92], [4.65, 0.35, 43.93], [4.65, 6.31, 42.93], [3.1, 8.1, 42.03], [4.65, 1.52, 41.02], [4.65, 7.49, 39.99], [3.1, 0.92, 39.01], [3.1, 6.9, 38.01], [4.65, 0.35, 37.01], [4.65, 6.31, 36.03], [3.1, 8.12, 34.97], [6.2, 5.75, 34.12], [4.66, 7.46, 33.08]], "largest_force_eV_per_A": 0.017}, "notes_on_the_results": {"warnings": ["The slab of SiB₃ carries a field, by which its levels are put 0.51 eV higher at the interface than in its middle. The values are less sure for that.", "Alone, the slab of SiB₃ has states deep in its gap, as a face that isn't fully reconstructed does. Its bare levels, the dipole and the work may therefore be far from a real surface's, and so may the line-up where the crystals hardly bond.", "The joined cell has rearranged, moving an atom of Si in WSi₂ by 1.7 Å, and another search could end elsewhere."]}, "run_times": ["structure search with the learned potential PET-MAD and D3 (176 atoms): 474 s on 16 vCPUs (AMD EPYC).", "r²SCAN+rVV10 potentials and edges of a bulk crystal in our DFT code (32 atoms): 14 s on 16 vCPUs (AMD EPYC).", "HSE06 band edges of a bulk crystal in our DFT code (32 atoms): 16 s on 16 vCPUs (Intel Xeon).", "r²SCAN+rVV10 relaxation of a slab in our DFT code, 3 runs (48 to 176 atoms): 175 to 401 s each on 16 vCPUs (Intel Xeon).", "r²SCAN+rVV10 single point of a slab in our DFT code, 3 runs (48 to 176 atoms): 62 to 314 s each on 16 vCPUs (Intel Xeon)."]}